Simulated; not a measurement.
{"material": "Cmc2₁ SrBi₂Ta₂O₉(100) on P4₂/nmc ZrO₂(001)", "family": "junctions of semiconductors and insulators", "design": {"substrate": "ZrO2 P4_2/nmc", "film": "SrBi2Ta2O9", "fit": 1}, "method": "One abrupt interface between two stoichiometric slabs in vacuum, at 0 K, with the film strained to the substrate. Indices are on the axes of each space group's standard setting. Each crystal was relaxed beforehand in r²SCAN+rVV10 in VASP. The learned potential PET-MAD ranked its faces and endings, and with D3 chose the arrangement, and but for magnetic metals and some other magnets set the film's thinning and inner displacements and each slab's far face, which DFT holds as they are. r²SCAN+rVV10 in our DFT code (PAW, 480 eV, dipole correction) relaxed up to 6 Å on each side of the interface, and the same atoms of each slab alone, for up to three pairs of endings. The values are those of the pair with the highest work of separation less the cost of its two cuts, which is the potential's less what the bare slabs gain in DFT. Band edges are those of the unstrained bulk crystals in HSE06, plus any spin–orbit shift from r²SCAN in VASP, lined up by the atoms' potentials in each slab's middle, and followed to the interface along any field there.", "check_against_measurements": {"summary": "The valence offsets were compared with published measurements on 103 pairs, whatever face was measured, and the conduction offsets on 40, many of them derived from measured gaps. They were 0.91 and 0.93 eV off (root mean square). Half of the valence offsets were within 0.38 eV, but 19 missed by over 1 eV, and the worst by 3.9 eV. Sorted afterwards, those with a face that is said to be made neutral by a partly filled plane, or with a warning of a field, did no better than predicting no change, and those with a gap of over 6 eV were about 1.2 eV off. The work and the dipole are unchecked. About a fifth of the library was added after this comparison: most of its magnets, ordered alloys and semimetals, every crystal of over 24 atoms, and those with Pr, Nd or a noble gas.", "properties": {"valence offset": {"bar": "missed, with a mean error in a change of 0.92 eV, against a bar of 0.35 and 1.76 for predicting no change", "least_change_taken_as_resolved": "0.95 eV"}, "conduction offset": {"bar": "missed, with a mean error in a change of 0.70 eV, against a bar of 0.35 and 1.42 for predicting no change", "least_change_taken_as_resolved": "0.95 eV"}}}, "known_limit": "Our DFT code often warns that a k-mesh, which is shifted off Γ, lacks the crystal's symmetry. For 107 bulk crystals with that warning, the HSE06 gaps were within 0.1 eV of VASP's. Its effect on the slabs is untested.", "warnings": ["Only those faces of SrBi₂Ta₂O₉ that have small cells were tried, so it may have one of lower energy.", "Nothing tests how far the two crystals would react in time, or whether this interface could be grown. Other faces, endings or oxygen contents can give very different values."], "caution": "Some of these results are doubtful; see the notes after them.", "substrate": {"formula": "ZrO2", "space_group": "P4_2/nmc", "lattice_lengths_A": [3.596, 3.596, 5.201], "face": "(001)", "cells_in_the_ending": 1, "outer_planes_before_relaxing": "O, Zr at 1.0 Å, O at 2.1 Å, O at 2.6 Å", "on_the_relaxed_bare_face": "each element's outermost atom lies at a depth of 0.0 Å for O and 0.9 Å for Zr", "hse06_gap_eV": 5.69, "r2scan_rvv10_gap_without_spin_orbit_coupling_eV": 4.58, "spin_orbit_coupling_included": true, "bare_ionisation_energy_eV": 8.89, "bare_electron_affinity_eV": 3.2}, "film": {"formula": "SrBi2Ta2O9", "space_group": "Cmc2_1", "lattice_lengths_A": [24.755, 5.533, 5.518], "face": "(100)", "cells_in_the_ending": 1, "outer_planes_before_relaxing": "O₂, Bi₂ at 1.3 Å, O₂ at 2.3 Å (the cut goes through a plane of O₄, and leaves it partly filled, with O₂)", "on_the_relaxed_bare_face": "each element's outermost atom lies at a depth of 0.0 Å for O, 1.1 Å for Bi, 4.2 Å for Ta and 6.2 Å for Sr", "note": "The lattice lengths are the unstrained crystal's, and the bare levels the strained film's.", "hse06_gap_eV": 3.74, "r2scan_rvv10_gap_without_spin_orbit_coupling_eV": 2.9, "spin_orbit_coupling_included": true, "bare_ionisation_energy_eV": 8.67, "bare_electron_affinity_eV": 4.94}, "fit": "2 cells of SrBi₂Ta₂O₉(100) on 5 of ZrO₂(001), with [011] along [120], in 64.7 Å² and 217 atoms; the film is strained by +3.0% and +2.8% in the plane and −1.8% along its normal", "values": {"valence_offset_eV": 0.38, "conduction_offset_eV": -1.58, "work_of_separation_J_per_m2": 2.0, "shortest_distance_across_A": 2.15, "interface_dipole_eV": 0.15, "alignment": "straddling (type I), with the lower conduction edge in SrBi₂Ta₂O₉ and the higher valence edge in SrBi₂Ta₂O₉"}, "standard_errors": {}, "definitions": {"valence_offset_eV": "The film's valence edge less the substrate's.", "conduction_offset_eV": "The film's conduction edge less the substrate's.", "work_of_separation_J_per_m2": "The energy to part the interface into two relaxed slabs, with the film still strained.", "shortest_distance_across_A": "The shortest distance between an atom of the substrate and one of the film.", "interface_dipole_eV": "How far joining raises the film's levels against the substrate's, from where a common vacuum level puts them."}, "search": ["the learned potential PET-MAD, with D3's dispersion, relaxed 32 placings, and has a work of separation of 1.94 J/m² for this one", "ZrO₂ ends, before relaxing and in one cell of its face, in O, Zr at 1.0 Å, O at 2.1 Å, O at 2.6 Å", "SrBi₂Ta₂O₉ ends, before relaxing and in one cell of its face, in O₂, Bi₂ at 1.3 Å, O₂ at 2.3 Å (the cut goes through a plane of O₄, and leaves it partly filled, with O₂)"], "other_endings": [], "bonding": "shortest distance across 2.15 Å (Bi–O, the film's atom first); contacts within 1.17 times their covalent radii and 0.7 Å of both atoms' shortest: Bi–O 7.7 per nm² at 2.15–2.31 Å, O–Zr 10.8 per nm² at 2.18–2.77 Å", "structure": {"cell_A": [[3.596, 7.192, 0.0], [-7.192, 3.596, 0.0], [0.0, 0.0, 56.0]], "symbols": "O Zr O O Zr O O Zr O O Zr O O Zr O O Zr O O Zr O O Zr O O Zr O O Zr O O Zr O O Zr O O Zr O O Zr O O Zr O O Zr O O Zr O O Zr O O Zr O O Zr O O Zr O O Zr O O Zr O O Zr O O Zr O O Zr O O Zr O O Zr O O Zr O O Zr O O Zr O O Zr O O Zr O O Zr O O Zr O O O Bi Bi O O Ta Ta O O O O Sr Sr O O O O O O Ta Ta O O Bi Bi O O O O Bi Bi O O Ta Ta O O O O Sr Sr O O O O Ta Ta O O O O Bi Bi O O O O Bi Bi O O Ta Ta O O O O Sr Sr O O O O O O Ta Ta O O Bi Bi O O O O Bi Bi O O Ta Ta O O O O Sr Sr O O O O Ta Ta O O O O Bi Bi O O", "substrate_atoms": 105, "positions_from_the_learned_potential_A": [[-1.82, 3.6, 6.63], [-1.81, 5.4, 7.58], [-3.61, 5.4, 8.51], [-1.81, 3.6, 9.24], [-3.61, 3.6, 10.22], [-3.6, 5.4, 11.22], [-1.8, 3.6, 11.82], [-1.8, 5.39, 12.83], [-3.6, 5.39, 13.88], [-1.8, 3.6, 14.39], [-3.6, 3.6, 15.44], [-3.6, 5.39, 16.48], [-1.8, 3.6, 16.99], [-1.8, 5.39, 18.04], [-3.59, 5.46, 19.04], [-1.81, 3.61, 19.64], [-3.62, 3.49, 20.7], [-3.61, 5.37, 21.62], [-1.9, 3.48, 22.26], [-1.96, 5.26, 23.21], [-3.69, 5.11, 24.31], [-1.82, 7.2, 6.63], [-1.81, 9.0, 7.58], [-3.61, 9.0, 8.51], [-1.81, 7.2, 9.24], [-3.61, 7.19, 10.22], [-3.6, 8.99, 11.22], [-1.8, 7.19, 11.82], [-1.8, 8.99, 12.83], [-3.6, 8.99, 13.88], [-1.8, 7.19, 14.39], [-3.6, 7.19, 15.44], [-3.6, 8.99, 16.48], [-1.8, 7.19, 16.99], [-1.8, 8.99, 18.04], [-3.6, 8.97, 19.02], [-1.76, 7.21, 19.61], [-3.57, 7.21, 20.6], [-3.32, 9.02, 21.49], [-1.92, 7.08, 22.27], [-1.89, 8.91, 23.16], [-3.7, 9.39, 23.96], [-5.41, 3.6, 6.63], [-5.41, 5.4, 7.58], [-0.02, 1.81, 8.51], [-5.41, 3.6, 9.24], [3.58, 7.19, 10.22], [-0.01, 1.8, 11.22], [-5.4, 3.6, 11.82], [-5.39, 5.39, 12.83], [0.0, 1.8, 13.88], [-5.39, 3.6, 14.39], [0.0, 0.0, 15.44], [0.0, 1.8, 16.48], [-5.39, 3.6, 16.99], [-5.39, 5.39, 18.04], [-0.01, 1.81, 19.09], [-5.38, 3.62, 19.62], [-0.0, 0.03, 20.64], [0.06, 1.84, 21.72], [-5.33, 3.64, 22.3], [-5.3, 5.5, 23.09], [0.29, 1.62, 24.29], [1.78, 3.6, 6.63], [1.78, 5.4, 7.58], [-0.02, 5.4, 8.51], [1.78, 3.6, 9.24], [-0.02, 3.6, 10.22], [-0.01, 5.4, 11.22], [1.8, 3.6, 11.82], [1.8, 5.39, 12.83], [0.0, 5.39, 13.88], [-5.39, 7.19, 14.39], [0.0, 3.6, 15.44], [0.0, 5.39, 16.48], [-5.39, 7.19, 16.99], [1.8, 5.39, 18.04], [0.0, 5.38, 19.09], [1.78, 3.59, 19.6], [-0.0, 3.6, 20.62], [-0.05, 5.37, 21.72], [-5.3, 7.34, 22.2], [1.52, 5.54, 23.33], [-0.33, 5.78, 24.27], [1.78, 7.2, 6.63], [-1.81, 1.8, 7.58], [-3.61, 1.81, 8.51], [1.78, 7.2, 9.24], [-0.02, 7.19, 10.22], [-0.01, 8.99, 11.22], [1.8, 7.19, 11.82], [-1.8, 1.8, 12.83], [-3.6, 1.8, 13.88], [1.8, 7.19, 14.39], [0.0, 7.19, 15.44], [-3.6, 1.8, 16.48], [1.8, 7.19, 16.99], [-1.8, 1.8, 18.04], [-3.58, 1.82, 19.1], [1.8, 7.18, 19.58], [0.03, 7.17, 20.64], [-0.13, 8.89, 21.73], [1.84, 7.21, 22.12], [-1.61, 1.69, 23.44], [1.58, 7.31, 24.73], [0.63, 7.04, 49.37], [-0.11, 0.26, 49.37], [-3.46, 6.36, 48.25], [-5.59, 3.76, 48.25], [-1.02, 7.14, 46.99], [-3.18, 4.6, 46.99], [-1.07, 7.69, 45.19], [-2.88, 4.13, 45.19], [-3.0, 8.54, 45.23], [-3.91, 2.29, 45.23], [0.63, 6.83, 44.77], [-0.23, 0.44, 44.78], [-5.56, 3.21, 43.17], [-1.97, 1.44, 43.16], [-2.96, 3.84, 43.16], [-1.32, 7.86, 43.16], [-0.21, 0.43, 41.47], [0.64, 6.84, 41.48], [-3.94, 2.31, 41.13], [-3.01, 8.49, 41.11], [-2.87, 4.12, 41.12], [-1.07, 7.71, 41.12], [-3.19, 4.37, 39.29], [-1.16, 7.33, 39.29], [-5.24, 3.57, 38.32], [-3.33, 6.8, 38.3], [-3.68, 2.48, 37.13], [-2.7, 8.57, 37.14], [-0.01, 0.49, 37.06], [0.83, 6.98, 37.05], [-4.22, 9.49, 35.89], [-0.75, 8.06, 35.87], [-5.65, 2.83, 34.89], [-2.29, 1.67, 34.89], [-5.56, 3.22, 33.06], [-1.97, 1.42, 33.06], [-0.32, 0.4, 33.06], [0.56, 6.8, 33.05], [-3.85, 2.35, 32.7], [-2.9, 8.52, 32.71], [-1.06, 7.7, 31.02], [-2.87, 4.13, 31.02], [-2.06, 1.14, 31.01], [-5.81, 3.37, 31.01], [-2.97, 8.54, 29.23], [-3.87, 2.32, 29.38], [-1.98, 1.43, 28.97], [-5.58, 3.18, 28.94], [0.6, 6.81, 29.01], [-0.3, 0.47, 28.94], [-2.3, 1.8, 27.15], [-5.44, 2.89, 27.09], [-0.21, 7.24, 25.91], [-3.76, 8.68, 26.03], [-2.18, 7.67, 25.0], [-3.75, 2.13, 24.5], [-4.77, 5.25, 49.37], [-1.91, 5.66, 49.37], [-1.66, 0.96, 48.25], [-0.2, 5.56, 48.25], [0.78, 1.74, 46.99], [2.21, 6.39, 46.99], [0.73, 2.3, 45.19], [2.52, 5.93, 45.19], [-1.2, 3.15, 45.23], [1.49, 4.09, 45.23], [-4.76, 5.03, 44.77], [-2.03, 5.83, 44.78], [-0.16, 5.0, 43.17], [-3.76, 6.83, 43.16], [2.44, 5.64, 43.16], [0.48, 2.47, 43.16], [-2.01, 5.82, 41.47], [-4.75, 5.05, 41.48], [1.46, 4.11, 41.13], [-1.22, 3.1, 41.11], [2.53, 5.92, 41.12], [0.73, 2.32, 41.12], [2.21, 6.17, 39.29], [0.64, 1.94, 39.29], [0.15, 5.37, 38.32], [-1.53, 1.4, 38.3], [1.72, 4.28, 37.13], [-0.91, 3.18, 37.14], [-1.81, 5.88, 37.06], [-4.56, 5.18, 37.05], [-2.42, 4.1, 35.89], [1.05, 2.67, 35.87], [-0.26, 4.63, 34.89], [-4.08, 7.06, 34.89], [-0.17, 5.02, 33.06], [-3.77, 6.82, 33.06], [-2.12, 5.79, 33.06], [-4.84, 5.0, 33.05], [1.54, 4.15, 32.7], [-1.1, 3.12, 32.71], [0.74, 2.31, 31.02], [2.53, 5.93, 31.02], [-3.86, 6.54, 31.01], [-0.42, 5.17, 31.01], [-1.11, 3.16, 29.3], [1.52, 4.12, 29.3], [-3.77, 6.75, 28.98], [-0.17, 5.03, 28.99], [-4.79, 4.95, 29.06], [-2.07, 5.85, 29.06], [-4.01, 6.75, 27.13], [-0.25, 4.9, 27.1], [0.3, 2.96, 26.11], [-3.34, 3.61, 26.03], [-1.45, 3.41, 24.89], [1.7, 4.03, 24.9]], "relaxed_positions_A": [[-1.82, 3.6, 6.63], [-1.81, 5.4, 7.58], [-3.61, 5.4, 8.51], [-1.81, 3.6, 9.24], [-3.61, 3.6, 10.22], [-3.6, 5.4, 11.22], [-1.8, 3.6, 11.82], [-1.8, 5.39, 12.83], [-3.6, 5.39, 13.88], [-1.8, 3.6, 14.39], [-3.6, 3.6, 15.44], [-3.6, 5.39, 16.48], [-1.8, 3.6, 16.99], [-1.8, 5.39, 18.04], [-3.59, 5.44, 19.04], [-1.81, 3.6, 19.63], [-3.62, 3.49, 20.7], [-3.61, 5.37, 21.63], [-1.9, 3.47, 22.25], [-1.94, 5.25, 23.2], [-3.68, 5.12, 24.3], [-1.82, 7.2, 6.63], [-1.81, 9.0, 7.58], [-3.61, 9.0, 8.51], [-1.81, 7.2, 9.24], [-3.61, 7.19, 10.22], [-3.6, 8.99, 11.22], [-1.8, 7.19, 11.82], [-1.8, 8.99, 12.83], [-3.6, 8.99, 13.88], [-1.8, 7.19, 14.39], [-3.6, 7.19, 15.44], [-3.6, 8.99, 16.48], [-1.8, 7.19, 16.99], [-1.8, 8.99, 18.04], [-3.6, 8.96, 19.02], [-1.76, 7.19, 19.6], [-3.58, 7.21, 20.6], [-3.33, 9.02, 21.5], [-1.92, 7.09, 22.26], [-1.88, 8.91, 23.16], [-3.69, 9.4, 23.96], [-5.41, 3.6, 6.63], [-5.41, 5.4, 7.58], [-0.02, 1.81, 8.51], [-5.41, 3.6, 9.24], [3.58, 7.19, 10.22], [-0.01, 1.8, 11.22], [-5.4, 3.6, 11.82], [-5.39, 5.39, 12.83], [0.0, 1.8, 13.88], [-5.39, 3.6, 14.39], [0.0, 0.0, 15.44], [0.0, 1.8, 16.48], [-5.39, 3.6, 16.99], [-5.39, 5.39, 18.04], [-0.01, 1.8, 19.09], [-5.39, 3.61, 19.61], [-0.0, 0.03, 20.65], [0.07, 1.85, 21.72], [-5.32, 3.64, 22.31], [-5.3, 5.51, 23.09], [0.29, 1.63, 24.29], [1.78, 3.6, 6.63], [1.78, 5.4, 7.58], [-0.02, 5.4, 8.51], [1.78, 3.6, 9.24], [-0.02, 3.6, 10.22], [-0.01, 5.4, 11.22], [1.8, 3.6, 11.82], [1.8, 5.39, 12.83], [0.0, 5.39, 13.88], [-5.39, 7.19, 14.39], [0.0, 3.6, 15.44], [0.0, 5.39, 16.48], [-5.39, 7.19, 16.99], [1.8, 5.39, 18.04], [0.0, 5.37, 19.09], [1.78, 3.58, 19.59], [-0.0, 3.6, 20.61], [-0.05, 5.36, 21.72], [-5.29, 7.34, 22.19], [1.54, 5.54, 23.33], [-0.32, 5.81, 24.26], [1.78, 7.2, 6.63], [-1.81, 1.8, 7.58], [-3.61, 1.81, 8.51], [1.78, 7.2, 9.24], [-0.02, 7.19, 10.22], [-0.01, 8.99, 11.22], [1.8, 7.19, 11.82], [-1.8, 1.8, 12.83], [-3.6, 1.8, 13.88], [1.8, 7.19, 14.39], [0.0, 7.19, 15.44], [-3.6, 1.8, 16.48], [1.8, 7.19, 16.99], [-1.8, 1.8, 18.04], [-3.58, 1.8, 19.1], [1.8, 7.17, 19.58], [0.02, 7.17, 20.64], [-0.15, 8.89, 21.72], [1.83, 7.22, 22.12], [-1.6, 1.7, 23.45], [1.59, 7.32, 24.73], [0.62, 7.04, 49.36], [-0.12, 0.26, 49.35], [-3.46, 6.36, 48.23], [-5.59, 3.76, 48.23], [-1.03, 7.14, 46.98], [-3.18, 4.6, 46.98], [-1.07, 7.69, 45.17], [-2.88, 4.13, 45.17], [-3.0, 8.54, 45.22], [-3.91, 2.29, 45.21], [0.63, 6.83, 44.76], [-0.23, 0.44, 44.76], [-5.56, 3.21, 43.15], [-1.97, 1.43, 43.15], [-2.96, 3.84, 43.15], [-1.32, 7.86, 43.15], [-0.21, 0.43, 41.45], [0.64, 6.84, 41.46], [-3.94, 2.31, 41.12], [-3.02, 8.49, 41.1], [-2.87, 4.12, 41.11], [-1.07, 7.71, 41.11], [-3.19, 4.37, 39.28], [-1.17, 7.33, 39.27], [-5.25, 3.57, 38.3], [-3.33, 6.79, 38.29], [-3.68, 2.48, 37.12], [-2.71, 8.57, 37.12], [-0.02, 0.49, 37.04], [0.83, 6.98, 37.04], [-4.22, 9.49, 35.88], [-0.75, 8.06, 35.85], [-5.66, 2.83, 34.88], [-2.29, 1.67, 34.87], [-5.57, 3.22, 33.04], [-1.97, 1.42, 33.04], [-0.32, 0.4, 33.05], [0.55, 6.8, 33.03], [-3.85, 2.35, 32.68], [-2.9, 8.52, 32.7], [-1.06, 7.7, 31.0], [-2.87, 4.13, 31.0], [-2.06, 1.14, 31.0], [-5.82, 3.37, 31.0], [-2.97, 8.54, 29.2], [-3.86, 2.33, 29.36], [-1.98, 1.44, 28.96], [-5.59, 3.18, 28.93], [0.6, 6.81, 28.98], [-0.29, 0.47, 28.93], [-2.3, 1.81, 27.14], [-5.44, 2.89, 27.07], [-0.2, 7.24, 25.91], [-3.75, 8.69, 26.03], [-2.17, 7.7, 24.99], [-3.73, 2.14, 24.49], [-4.77, 5.25, 49.36], [-1.91, 5.66, 49.35], [-1.66, 0.96, 48.23], [-0.2, 5.56, 48.23], [0.77, 1.74, 46.98], [2.21, 6.39, 46.98], [0.73, 2.3, 45.17], [2.51, 5.93, 45.17], [-1.2, 3.15, 45.22], [1.48, 4.09, 45.21], [-4.76, 5.03, 44.76], [-2.03, 5.83, 44.76], [-0.17, 5.0, 43.15], [-3.77, 6.83, 43.15], [2.43, 5.64, 43.15], [0.48, 2.47, 43.15], [-2.01, 5.82, 41.45], [-4.76, 5.05, 41.46], [1.45, 4.11, 41.12], [-1.22, 3.1, 41.1], [2.52, 5.92, 41.11], [0.73, 2.32, 41.11], [2.2, 6.17, 39.28], [0.63, 1.94, 39.27], [0.15, 5.37, 38.3], [-1.53, 1.4, 38.29], [1.72, 4.28, 37.12], [-0.91, 3.18, 37.12], [-1.82, 5.88, 37.04], [-4.57, 5.18, 37.04], [-2.42, 4.1, 35.88], [1.04, 2.67, 35.85], [-0.26, 4.63, 34.88], [-4.09, 7.06, 34.87], [-0.17, 5.02, 33.04], [-3.77, 6.82, 33.04], [-2.12, 5.79, 33.05], [-4.84, 5.0, 33.03], [1.54, 4.15, 32.68], [-1.11, 3.12, 32.7], [0.73, 2.31, 31.0], [2.52, 5.93, 31.0], [-3.86, 6.54, 31.0], [-0.42, 5.16, 31.0], [-1.11, 3.17, 29.28], [1.52, 4.12, 29.27], [-3.79, 6.74, 28.96], [-0.18, 5.03, 28.99], [-4.79, 4.95, 29.04], [-2.07, 5.85, 29.05], [-4.0, 6.76, 27.12], [-0.26, 4.9, 27.09], [0.31, 2.97, 26.11], [-3.33, 3.62, 26.02], [-1.44, 3.44, 24.88], [1.71, 4.02, 24.89]], "largest_force_eV_per_A": 0.01}, "notes_on_the_results": {"warnings": ["In the slab of SrBi₂Ta₂O₉, the elements' potentials have shifted from the bulk's by amounts that differ by 0.32 eV, and their mean places its edges.", "SrBi₂Ta₂O₉'s bare levels, and so the dipole, are those of its partly filled plane, and may be far from a real surface's. So may the line-up, where the crystals hardly bond.", "The joined cell has rearranged, moving an atom of O in ZrO₂ by 2.4 Å, and another search could end elsewhere."]}, "run_times": ["structure search with the learned potential PET-MAD and D3 (217 atoms): 797 s on 16 vCPUs (AMD EPYC).", "r²SCAN+rVV10 potentials and edges of a bulk crystal in our DFT code, 2 runs (6 to 28 atoms): 4 to 16 s each on 16 vCPUs (AMD EPYC).", "HSE06 band edges of a bulk crystal in our DFT code (6 atoms): 6 s on 16 vCPUs (AMD EPYC).", "HSE06 band edges of a bulk crystal in our DFT code (28 atoms): 33 s on 60 vCPUs (AMD EPYC).", "r²SCAN+rVV10 relaxation of a slab in our DFT code, 3 runs (105 to 217 atoms): 76 to 859 s each on 16 vCPUs (Intel Xeon).", "r²SCAN+rVV10 single point of a slab in our DFT code (217 atoms): 353 s on 60 vCPUs (Intel Xeon).", "r²SCAN+rVV10 single point of a slab in our DFT code, 2 runs (105 to 112 atoms): 111 to 136 s each on 16 vCPUs (Intel Xeon)."]}